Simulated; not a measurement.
{"series": "Adsorption of the hydrides of Si, P, S and Cl on bare β-Ga₂O₃(010)", "what_changes": "the element", "about": "These values are gathered from the members' own records, and the series may have further members that aren't given here. A pair of members is compared in the methods that have both. The methods disagree on it if two put it in opposite orders, each by more than any stated margin, and it's otherwise too close to tell if one is within that margin. Signs are counted likewise. A percentage is null where the mean size is within the margin. Agreement between methods doesn't show that they're right.", "quantities": [{"quantity": "adsorption energy, in eV", "methods_and_checks": ["Plane-wave PAW DFT, with one adsorbate in a periodic slab's cell. A learned potential proposed the poses, r²SCAN+rVV10 relaxed the best, and the other functionals took its lowest structure, which they relaxed again on metals and left as it was elsewhere, so another form may be lower in them. Each value is for the lowest structure found in which the adsorbate stays whole, counted from the clean slab and the free adsorbate, and is negative for binding. A member that reacted in every start, or in effect in its lowest structure, is missing. Reactions weren't searched for and no barrier was calculated, so a member with no remark on a lower product may be only metastable too. Members can also differ in their cell, as each one's coverage shows, and unlike surfaces in their slab's thickness and in how fully they're ended."], "members": [{"member": "SiH4", "note": "0.7 per nm²; Si bonded to the surface's O at 1.82 Å, with 2 Si–H bonds much stretched; counted from a metastable form of the clean slab; the search also met a lower product of a reaction, at -2.41 eV in r²SCAN+rVV10; its class is unchecked against measurements; its own record has a doubt", "r²SCAN+rVV10": -1.54, "rev-vdW-DF2": -1.18, "RPBE-D3": -0.95, "HSE06-D3": -1.6, "ωB97M-V": -1.42}, {"member": "PH3", "note": "0.7 per nm²; P bonded to the surface's Ga at 2.42 Å; counted from a metastable form of the clean slab; its class is unchecked against measurements", "r²SCAN+rVV10": -1.25, "rev-vdW-DF2": -1.09, "RPBE-D3": -1.03, "HSE06-D3": -1.28, "ωB97M-V": -1.17}, {"member": "H2S", "note": "0.7 per nm²; S bonded to the surface's Ga at 2.44 Å, hydrogen-bonded; counted from a metastable form of the clean slab; the search also met a lower product of a reaction, at -2.76 eV in r²SCAN+rVV10; its class is unchecked against measurements", "r²SCAN+rVV10": -1.07, "rev-vdW-DF2": -0.95, "RPBE-D3": -0.84, "HSE06-D3": -1.05, "ωB97M-V": -0.9}, {"member": "HCl", "note": "0.7 per nm²; Cl partly bonded to the surface's Ga at 2.72 Å; counted from a metastable form of the clean slab; the search also met a lower product of a reaction, at -2.92 eV in r²SCAN+rVV10; its class is unchecked against measurements", "r²SCAN+rVV10": -0.39, "rev-vdW-DF2": -0.29, "RPBE-D3": -0.21, "HSE06-D3": -0.33, "ωB97M-V": -0.35}], "agreement": {"margin": 0.05, "all methods": {"on_each_member's_sign": {"agree": 4, "disagree": 0}, "on_each_pair's_order": {"agree": 5, "disagree": 1}}, "rev-vdW-DF2 against r²SCAN+rVV10": {"on_each_member's_sign": {"agree": 4, "disagree": 0}, "on_each_pair's_order": {"agree": 6, "disagree": 0}, "mean_difference": 0.185, "mean_absolute_difference_as_percent_of_the_mean_size": 17.4, "mean_absolute_difference_in_changes_between_members_as_percent_of_their_mean_size": 22.6}, "RPBE-D3 against r²SCAN+rVV10": {"on_each_member's_sign": {"agree": 4, "disagree": 0}, "on_each_pair's_order": {"agree": 5, "disagree": 1}, "mean_difference": 0.305, "mean_absolute_difference_as_percent_of_the_mean_size": 28.7, "mean_absolute_difference_in_changes_between_members_as_percent_of_their_mean_size": 34.2}, "HSE06-D3 against r²SCAN+rVV10": {"on_each_member's_sign": {"agree": 4, "disagree": 0}, "on_each_pair's_order": {"agree": 6, "disagree": 0}, "mean_difference": -0.0025, "mean_absolute_difference_as_percent_of_the_mean_size": 4.0, "mean_absolute_difference_in_changes_between_members_as_percent_of_their_mean_size": 11.3}, "ωB97M-V against r²SCAN+rVV10": {"on_each_member's_sign": {"agree": 4, "disagree": 0}, "on_each_pair's_order": {"agree": 6, "disagree": 0}, "mean_difference": 0.103, "mean_absolute_difference_as_percent_of_the_mean_size": 9.6, "mean_absolute_difference_in_changes_between_members_as_percent_of_their_mean_size": 11.8}}}]}